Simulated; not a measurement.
{"formula": "Sc8CO4N3", "space_group": "R-3m", "property": "Bader charges", "method": {"name": "r²SCAN, with Bader's analysis of the density", "program": "our DFT code", "known_error": "In our tests on over 100 crystals, our DFT code's and VASP's mean charges of an element differed by 0.01 e in the median, and by about 0.3 e at most, in perchlorates, where our DFT code's match a calculation with all the electrons."}, "notes": ["A Bader charge is not an oxidation state: in a salt it's usually smaller, and in an alloy it also counts how the atoms share the space.", "Our own script averages the atoms' charges, and gives any maximum of the density on a bond between two like atoms of a non-metal or metalloid to those atoms.", "Electrons between the atoms, as in an electride, count as an atom's unless the density has a maximum there."], "structure": {"cell": {"a": 6.351, "c": 15.585}, "sites": [["Sc", "6c", 0, 0, 0.254], ["Sc", "18h", 0.1662, 0.8338, 0.0799], ["C", "3a", 0, 0, 0], ["O", "3b", 0, 0, 0.5], ["O", "9d", 0.5, 0, 0.5], ["N", "9e", 0.5, 0, 0]], "relaxed_in": "r²SCAN", "starting_structure": "a guess, made by putting other elements into another crystal's structure, and relaxing or resizing it with learned potentials"}, "values": {"mean_charges_e": {"Sc": 1.78, "C": -2.21, "O": -1.53, "N": -1.96}, "mean_basin_volumes_Å3": {"Sc": 9.1, "C": 15.4, "O": 12.9, "N": 13.9}}, "ground_state": {"method": "r²SCAN", "program": "our DFT code", "energy_above_hull_meV_per_atom": 1, "magnetic_order": "none"}, "run_times": {"this_property": ["Our DFT code, r²SCAN single point with Bader charges (16 atoms, 11×11×11 k-mesh): 18 s on 16 vCPUs (AMD EPYC)."]}}